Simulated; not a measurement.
{"material": "Fm-3m Ni(111) on F-43m BP(111)B", "family": "metals on semiconductors and insulators", "design": {"substrate": "BP", "film": "Ni", "fit": 1}, "method": "One abrupt interface between two stoichiometric slabs in vacuum, at 0 K, with the film strained to the substrate. Indices are on the axes of each space group's standard setting. Each crystal was relaxed beforehand in r²SCAN+rVV10 in VASP. The learned potential PET-MAD ranked its faces and endings, and with D3 chose the arrangement, and but for magnetic metals and some other magnets set the film's thinning and inner displacements and each slab's far face, which DFT holds as they are. r²SCAN+rVV10 in our DFT code (PAW, 480 eV, dipole correction) relaxed up to 6 Å on each side of the interface, and the same atoms of each slab alone, for up to three pairs of endings. The values are those of the pair with the highest work of separation less the cost of its two cuts, which is the potential's less what the bare slabs gain in DFT. Band edges are those of the unstrained bulk crystals in HSE06, plus any spin–orbit shift from r²SCAN in VASP, lined up by the atoms' potentials in each slab's middle, and followed to the interface along any field there.", "check_against_measurements": {"summary": "The barriers were compared with published measurements on 249 pairs, whatever face was measured and with a pair's two barriers related by its measured gap, and were 0.45 eV off for electrons and 0.53 for holes (root mean square), with the largest misses on wide gaps. Their differences between two substrates under one metal beat predicting none, though for electrons only narrowly without the gaps of over 5 eV, but those between two metals on one substrate didn't: they were 0.44 eV off against 0.38, though 70% of those measured at 0.2 eV or more had the right sign. The works were compared with those of 62 pairs, mostly from liquid drops on ceramics or glass and then raised by 28% (the median by which the solid metals' calculated surface energies exceed their liquids' measured surface tensions), and were 0.76 J/m² too high on average, most of all on nitrides, SiC and diamond, and their differences were worse than predicting none (1.04 against 0.54 J/m²). The dipole is unchecked. Where two metals' barriers were calculated to differ by 0.65 eV or more, the measured difference was typically a third of that, so a ranking of metals is the calculation's, and may not hold in real contacts. The 25 electron barriers that were calculated at 0.6 eV or less, with 1.5 eV or more for holes, were 0.5 eV too low on average. About a fifth of the library was added after this comparison: most of its magnets, ordered alloys and semimetals, every crystal of over 24 atoms, and those with Pr, Nd or a noble gas. Eleven electron barriers with those metals, seven of them Cr's, were then 0.77 eV off, or 0.43 without Cr on BN, which was 2.2 eV too low. Three more were stopped unfinished.", "properties": {"electron barrier": {"bar": "missed, with an error in a change of substrate of 0.63 eV, against a bar of 0.40 and 1.31 for predicting no change", "least_change_taken_as_resolved": "0.65 eV"}, "hole barrier": {"bar": "missed, with an error in a change of substrate of 0.80 eV, against a bar of 0.40 and 1.71 for predicting no change", "least_change_taken_as_resolved": "0.8 eV"}}, "failed": {"a barrier's change between two metals on one substrate": "an error of 0.44 eV, against a bar of 0.40 and 0.38 for predicting no change", "work of separation": "an error in a change of 1.04 J/m², against a bar of 0.45 and 0.54 for predicting no change"}}, "known_limit": "Against measurements of liquid metals on crystals with a gap, this method's works of separation did worse than predicting no change. They are those of ideal, clean faces, and can be many times the measured ones, above all on diamond, SiC and nitrides. Our DFT code often warns that a k-mesh, which is shifted off Γ, lacks the crystal's symmetry. For 107 bulk crystals with that warning, the HSE06 gaps were within 0.1 eV of VASP's. Its effect on the slabs is untested.", "warnings": ["Nothing tests how far the two crystals would react in time, or whether this interface could be grown. Other faces, endings or oxygen contents can give very different values."], "caution": "Some of these results are doubtful; see the notes after them.", "substrate": {"formula": "BP", "space_group": "F-43m", "lattice_lengths_A": [4.527, 4.527, 4.527], "face": "(111)B", "cells_in_the_ending": 4, "outer_planes_before_relaxing": "B, P₄ at 2.0 Å, B₄ at 2.6 Å", "on_the_relaxed_bare_face": "each element's outermost atom lies at a depth of 0.0 Å for B and 0.6 Å for P", "hse06_gap_eV": 1.95, "r2scan_rvv10_gap_without_spin_orbit_coupling_eV": 1.38, "spin_orbit_coupling_included": false, "bare_ionisation_energy_eV": 5.72, "bare_electron_affinity_eV": 3.77}, "film": {"formula": "Ni", "space_group": "Fm-3m", "lattice_lengths_A": [3.469, 3.469, 3.469], "face": "(111)", "cells_in_the_ending": 1, "outer_planes_before_relaxing": "Ni, Ni at 2.0 Å", "note": "The lattice lengths are the unstrained crystal's, and the bare levels the strained film's.", "bare_work_function_eV": 5.04}, "fit": "7 cells of Ni(111) on 4 of BP(111)B, with [12-3] along [10-1], in 35.5 Å² and 114 atoms; the film is strained by −1.4% and −1.4% in the plane and +1.5% along its normal", "values": {"electron_barrier_eV": 0.92, "hole_barrier_eV": 1.03, "work_of_separation_J_per_m2": 3.11, "shortest_distance_across_A": 1.92, "interface_dipole_eV": 0.35}, "standard_errors": {}, "definitions": {"electron_barrier_eV": "The substrate's conduction edge less the Fermi level.", "hole_barrier_eV": "The Fermi level less the substrate's valence edge.", "work_of_separation_J_per_m2": "The energy to part the interface into two relaxed slabs, with the film still strained.", "shortest_distance_across_A": "The shortest distance between an atom of the substrate and one of the film.", "interface_dipole_eV": "How far joining raises the film's levels against the substrate's, from where a common vacuum level puts them."}, "search": ["the learned potential PET-MAD, with D3's dispersion, relaxed 32 placings of 2 pairs of endings, and has a work of separation of 3.73 J/m² for this one", "BP(111)B is made neutral by a partly filled outer plane, and ends, before relaxing and in 4 cells of its face, in B, P₄ at 2.0 Å, B₄ at 2.6 Å", "in the search, ferromagnetic Ni kept its bulk's structure throughout"], "other_endings": ["in the same DFT with BP ending in P₃, B₄ at 0.7 Å, P₄ at 2.6 Å, which ranks 0.27 J/m² behind: electron barrier 1.17 eV, hole barrier 0.78 eV, dipole −0.62 eV and work of separation 2.82 J/m², with a bare ionisation energy of 6.45 eV for BP and Ni–P nearest across (its joined cell's furthest atom, of B, moved 0.75 Å; less sure, for a field in a slab and states deep in a bare slab's gap)"], "bonding": "shortest distance across 1.92 Å (Ni–B, the film's atom first); contacts within 1.17 times their covalent radii and 0.7 Å of both atoms' shortest: Ni–B 8.5 per nm² at 1.92 Å, Ni–P 16.9 per nm² at 2.18–2.43 Å", "structure": {"cell_A": [[6.402, 0.0, 0.0], [-3.201, 5.544, 0.0], [0.0, 0.0, 48.0]], "symbols": "B B B P P P P B B B B P P P P B B B B P P P P B B B B P P P P B B B B P P P P B B B B P P P P B B B B P P P P B B B B P P P P B B B B P P P P B Ni Ni Ni Ni Ni Ni Ni Ni Ni Ni Ni Ni Ni Ni Ni Ni Ni Ni Ni Ni Ni Ni Ni Ni Ni Ni Ni Ni Ni Ni Ni Ni Ni Ni Ni Ni Ni Ni Ni Ni Ni Ni", "substrate_atoms": 72, "positions_from_the_learned_potential_A": [[-1.55, 2.75, 7.28], [0.0, 0.06, 7.28], [1.55, 2.75, 7.28], [1.67, 0.9, 7.46], [-0.0, 3.78, 7.45], [4.74, 0.89, 7.46], [3.2, 3.7, 7.51], [0.0, 3.71, 9.49], [1.61, 0.92, 9.5], [3.2, 3.7, 9.55], [4.8, 0.92, 9.5], [3.2, 1.84, 10.16], [1.6, 4.63, 10.16], [0.0, 1.85, 10.14], [-1.59, 4.62, 10.16], [1.6, 4.62, 12.11], [3.2, 1.85, 12.11], [-1.6, 4.62, 12.11], [0.0, 1.85, 12.11], [-1.6, 2.77, 12.77], [-0.0, 0.0, 12.77], [1.6, 2.77, 12.77], [3.2, 0.0, 12.77], [0.0, 0.0, 14.73], [4.8, 2.77, 14.73], [3.2, 0.0, 14.73], [1.6, 2.77, 14.73], [0.0, 3.7, 15.38], [1.6, 0.92, 15.38], [3.2, 3.7, 15.38], [4.8, 0.92, 15.38], [1.6, 0.92, 17.34], [-0.0, 3.7, 17.34], [4.8, 0.92, 17.34], [3.2, 3.7, 17.34], [1.6, 4.62, 17.99], [3.2, 1.85, 17.99], [-1.6, 4.62, 17.99], [0.0, 1.85, 17.99], [3.2, 1.85, 19.95], [1.6, 4.62, 19.95], [-0.0, 1.85, 19.95], [-1.6, 4.62, 19.95], [0.0, 0.0, 20.61], [4.8, 2.77, 20.61], [3.2, 0.0, 20.61], [1.6, 2.77, 20.61], [-1.6, 2.77, 22.57], [-0.0, 0.0, 22.57], [1.6, 2.77, 22.57], [3.2, 0.0, 22.57], [1.6, 0.92, 23.22], [-0.0, 3.7, 23.22], [4.8, 0.92, 23.22], [3.2, 3.7, 23.22], [-0.0, 3.7, 25.2], [1.58, 0.92, 25.17], [3.2, 3.71, 25.17], [4.81, 0.91, 25.17], [3.2, 1.84, 25.76], [1.61, 4.61, 25.85], [-0.01, 1.84, 25.85], [-1.61, 4.63, 25.85], [1.64, 4.61, 27.82], [3.2, 1.85, 27.61], [-1.62, 4.67, 27.83], [-0.04, 1.8, 27.82], [-1.57, 2.84, 28.5], [3.19, 5.54, 28.6], [1.52, 2.76, 28.5], [0.04, 5.48, 28.5], [3.19, 1.84, 29.26], [4.56, 1.58, 40.72], [5.02, 0.26, 38.69], [-0.47, 1.31, 36.66], [4.56, 1.58, 34.62], [5.02, 0.26, 32.59], [-0.47, 1.31, 30.56], [2.74, 3.16, 40.72], [3.19, 1.84, 38.69], [4.11, 2.9, 36.66], [2.74, 3.16, 34.62], [3.19, 1.84, 32.59], [4.11, 2.9, 30.56], [2.28, 0.79, 40.72], [-0.47, 5.01, 38.69], [3.65, 0.52, 36.66], [2.28, 0.79, 34.62], [-0.47, 5.01, 32.59], [3.65, 0.52, 30.56], [0.91, 4.75, 40.72], [1.36, 3.43, 38.69], [2.28, 4.48, 36.66], [0.91, 4.75, 34.62], [1.36, 3.43, 32.59], [2.28, 4.48, 30.56], [0.45, 2.37, 40.72], [0.91, 1.05, 38.69], [1.82, 2.11, 36.66], [0.45, 2.37, 34.62], [0.91, 1.05, 32.59], [1.82, 2.11, 30.56], [3.19, 5.54, 40.72], [3.65, 4.22, 38.69], [-1.84, 5.27, 36.66], [3.19, 5.54, 34.62], [3.65, 4.22, 32.59], [-1.84, 5.27, 30.56], [-1.38, 3.95, 40.72], [-0.92, 2.63, 38.69], [-0.01, 3.69, 36.66], [-1.38, 3.95, 34.62], [-0.92, 2.63, 32.59], [-0.01, 3.69, 30.56]], "relaxed_positions_A": [[-1.55, 2.75, 7.28], [0.0, 0.06, 7.28], [1.55, 2.75, 7.28], [1.67, 0.9, 7.46], [-0.0, 3.78, 7.45], [4.74, 0.89, 7.46], [3.2, 3.7, 7.51], [0.0, 3.71, 9.49], [1.61, 0.92, 9.5], [3.2, 3.7, 9.55], [4.8, 0.92, 9.5], [3.2, 1.84, 10.16], [1.6, 4.63, 10.16], [0.0, 1.85, 10.14], [-1.59, 4.62, 10.16], [1.6, 4.62, 12.11], [3.2, 1.85, 12.11], [-1.6, 4.62, 12.11], [0.0, 1.85, 12.11], [-1.6, 2.77, 12.77], [0.0, 0.0, 12.77], [1.6, 2.77, 12.77], [3.2, 0.0, 12.77], [0.0, 0.0, 14.73], [4.8, 2.77, 14.73], [3.2, 0.0, 14.73], [1.6, 2.77, 14.73], [0.0, 3.7, 15.38], [1.6, 0.92, 15.38], [3.2, 3.7, 15.38], [4.8, 0.92, 15.38], [1.6, 0.92, 17.34], [0.0, 3.7, 17.34], [4.8, 0.92, 17.34], [3.2, 3.7, 17.34], [1.6, 4.62, 17.99], [3.2, 1.85, 17.99], [-1.6, 4.62, 17.99], [0.0, 1.85, 17.99], [3.2, 1.85, 19.95], [1.6, 4.62, 19.95], [0.0, 1.85, 19.95], [-1.6, 4.62, 19.95], [0.0, 0.0, 20.61], [4.8, 2.77, 20.61], [3.2, 0.0, 20.61], [1.6, 2.77, 20.61], [-1.6, 2.77, 22.57], [0.0, 0.0, 22.57], [1.6, 2.77, 22.57], [3.2, 0.0, 22.57], [1.6, 0.92, 23.22], [0.0, 3.7, 23.22], [4.8, 0.92, 23.22], [3.2, 3.7, 23.22], [-0.0, 3.7, 25.19], [1.59, 0.92, 25.17], [3.21, 3.71, 25.17], [4.8, 0.91, 25.17], [3.2, 1.85, 25.78], [1.61, 4.61, 25.84], [-0.01, 1.84, 25.84], [-1.6, 4.63, 25.84], [1.65, 4.61, 27.8], [3.2, 1.85, 27.66], [-1.63, 4.67, 27.81], [-0.03, 1.8, 27.81], [-1.56, 2.84, 28.52], [3.2, 5.54, 28.6], [1.51, 2.78, 28.52], [0.03, 5.46, 28.52], [3.19, 1.84, 29.33], [4.56, 1.58, 40.72], [5.02, 0.26, 38.69], [-0.47, 1.31, 36.65], [4.57, 1.58, 34.63], [5.02, 0.26, 32.63], [-0.46, 1.29, 30.6], [2.73, 3.16, 40.72], [3.19, 1.84, 38.69], [4.11, 2.9, 36.65], [2.73, 3.16, 34.63], [3.19, 1.84, 32.63], [4.19, 2.9, 30.6], [2.28, 0.79, 40.72], [-0.47, 5.01, 38.69], [3.65, 0.52, 36.65], [2.28, 0.78, 34.64], [-0.49, 5.0, 32.62], [3.61, 0.46, 30.6], [0.9, 4.75, 40.72], [1.36, 3.43, 38.69], [2.28, 4.48, 36.65], [0.9, 4.75, 34.64], [1.36, 3.45, 32.62], [2.3, 4.5, 30.6], [0.45, 2.37, 40.72], [0.9, 1.05, 38.69], [1.82, 2.11, 36.65], [0.46, 2.37, 34.64], [0.91, 1.06, 32.63], [1.79, 2.17, 30.6], [3.19, 5.54, 40.72], [3.65, 4.22, 38.69], [-1.84, 5.27, 36.65], [3.19, 5.54, 34.65], [3.65, 4.21, 32.63], [-1.86, 5.28, 30.6], [-1.38, 3.95, 40.72], [-0.92, 2.63, 38.69], [-0.01, 3.69, 36.65], [-1.38, 3.95, 34.64], [-0.9, 2.62, 32.62], [-0.01, 3.69, 30.57]], "largest_force_eV_per_A": 0.024}, "notes_on_the_results": {"warnings": ["The slab of BP carries a field, by which its levels are put 0.14 eV higher at the interface than in its middle. The values are less sure for that.", "Alone, the slab of BP has states deep in its gap, as a face that isn't fully reconstructed does. Its bare levels, the dipole and the work may therefore be far from a real surface's, and so may the line-up where the crystals hardly bond.", "The joined cell has rearranged, moving an atom of B in BP by 2.1 Å, and another search could end elsewhere.", "Alone, the slab of BP has rearranged, moving an atom of B by 2.2 Å, much as in the joined cell. Its bare levels are that slab's, and the work is measured against it."]}, "run_times": ["structure search with the learned potential PET-MAD and D3 (114 atoms): 324 s on 16 vCPUs (AMD EPYC).", "r²SCAN+rVV10 potentials and edges of a bulk crystal in our DFT code (2 atoms): 6 s on 16 vCPUs (Intel Xeon).", "HSE06 band edges of a bulk crystal in our DFT code (2 atoms): 7 s on 16 vCPUs (Intel Xeon).", "r²SCAN+rVV10 relaxation of a slab in our DFT code, 5 runs (42 to 114 atoms): 52 to 834 s each on 16 vCPUs (AMD EPYC).", "r²SCAN+rVV10 single point of a slab in our DFT code, 2 runs (114 atoms): 369 to 436 s each on 60 vCPUs (AMD EPYC).", "r²SCAN+rVV10 single point of a slab in our DFT code, 3 runs (42 to 72 atoms): 40 to 196 s each on 16 vCPUs (AMD EPYC)."]}